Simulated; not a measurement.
{"material": "Pm-3m PdCu₃(111) on P6₃/mmc MoSe₂(0001)", "family": "metals on semiconductors and insulators", "design": {"substrate": "MoSe2", "film": "PdCu3", "fit": 1}, "method": "One abrupt interface between two stoichiometric slabs in vacuum, at 0 K, with the film strained to the substrate. Indices are on the axes of each space group's standard setting. Each crystal was relaxed beforehand in r²SCAN+rVV10 in VASP. The learned potential PET-MAD ranked its faces and endings, and with D3 chose the arrangement, and but for magnetic metals and some other magnets set the film's thinning and inner displacements and each slab's far face, which DFT holds as they are. r²SCAN+rVV10 in our DFT code (PAW, 480 eV, dipole correction) relaxed up to 6 Å on each side of the interface, and the same atoms of each slab alone, for up to three pairs of endings. The values are those of the pair with the highest work of separation less the cost of its two cuts, which is the potential's less what the bare slabs gain in DFT. Band edges are those of the unstrained bulk crystals in HSE06, plus any spin–orbit shift from r²SCAN in VASP, lined up by the atoms' potentials in each slab's middle, and followed to the interface along any field there.", "check_against_measurements": {"summary": "The barriers were compared with published measurements on 249 pairs, whatever face was measured and with a pair's two barriers related by its measured gap, and were 0.45 eV off for electrons and 0.53 for holes (root mean square), with the largest misses on wide gaps. Their differences between two substrates under one metal beat predicting none, though for electrons only narrowly without the gaps of over 5 eV, but those between two metals on one substrate didn't: they were 0.44 eV off against 0.38, though 70% of those measured at 0.2 eV or more had the right sign. The works were compared with those of 62 pairs, mostly from liquid drops on ceramics or glass and then raised by 28% (the median by which the solid metals' calculated surface energies exceed their liquids' measured surface tensions), and were 0.76 J/m² too high on average, most of all on nitrides, SiC and diamond, and their differences were worse than predicting none (1.04 against 0.54 J/m²). The dipole is unchecked. Where two metals' barriers were calculated to differ by 0.65 eV or more, the measured difference was typically a third of that, so a ranking of metals is the calculation's, and may not hold in real contacts. The 25 electron barriers that were calculated at 0.6 eV or less, with 1.5 eV or more for holes, were 0.5 eV too low on average. About a fifth of the library was added after this comparison: most of its magnets, ordered alloys and semimetals, every crystal of over 24 atoms, and those with Pr, Nd or a noble gas. Eleven electron barriers with those metals, seven of them Cr's, were then 0.77 eV off, or 0.43 without Cr on BN, which was 2.2 eV too low. Three more were stopped unfinished.", "properties": {"electron barrier": {"bar": "missed, with an error in a change of substrate of 0.63 eV, against a bar of 0.40 and 1.31 for predicting no change", "least_change_taken_as_resolved": "0.65 eV"}, "hole barrier": {"bar": "missed, with an error in a change of substrate of 0.80 eV, against a bar of 0.40 and 1.71 for predicting no change", "least_change_taken_as_resolved": "0.8 eV"}}, "failed": {"a barrier's change between two metals on one substrate": "an error of 0.44 eV, against a bar of 0.40 and 0.38 for predicting no change", "work of separation": "an error in a change of 1.04 J/m², against a bar of 0.45 and 0.54 for predicting no change"}}, "known_limit": "Against measurements of liquid metals on crystals with a gap, this method's works of separation did worse than predicting no change. They are those of ideal, clean faces, and can be many times the measured ones, above all on diamond, SiC and nitrides.", "warnings": ["Nothing tests how far the two crystals would react in time, or whether this interface could be grown. Other faces, endings or oxygen contents can give very different values."], "substrate": {"formula": "MoSe2", "space_group": "P6_3/mmc", "lattice_lengths_A": [3.31, 3.31, 13.126], "face": "(0001)", "cells_in_the_ending": 1, "outer_planes_before_relaxing": "Se, Mo at 1.7 Å", "on_the_relaxed_bare_face": "each element's outermost atom lies at a depth of 0.0 Å for Se and 1.7 Å for Mo", "hse06_gap_eV": 1.4, "r2scan_rvv10_gap_without_spin_orbit_coupling_eV": 1.0, "spin_orbit_coupling_included": true, "bare_ionisation_energy_eV": 5.4, "bare_electron_affinity_eV": 4.0}, "film": {"formula": "PdCu3", "space_group": "Pm-3m", "lattice_lengths_A": [3.665, 3.665, 3.665], "face": "(111)", "cells_in_the_ending": 1, "outer_planes_before_relaxing": "PdCu₃, PdCu₃ at 2.1 Å", "on_the_relaxed_bare_face": "each element's outermost atom lies at a depth of 0.0 Å for Pd and 0.1 Å for Cu", "note": "The lattice lengths are the unstrained crystal's, and the bare levels the strained film's.", "bare_work_function_eV": 4.97}, "fit": "3 cells of PdCu₃(111) on 7 of MoSe₂(0001), with [11-2] along [5-4-10], in 66.4 Å² and 156 atoms; the film is strained by −2.5% and −2.5% in the plane and +1.8% along its normal", "values": {"electron_barrier_eV": 0.56, "hole_barrier_eV": 0.84, "work_of_separation_J_per_m2": 1.01, "shortest_distance_across_A": 2.51, "interface_dipole_eV": 0.41}, "standard_errors": {}, "definitions": {"electron_barrier_eV": "The substrate's conduction edge less the Fermi level.", "hole_barrier_eV": "The Fermi level less the substrate's valence edge.", "work_of_separation_J_per_m2": "The energy to part the interface into two relaxed slabs, with the film still strained.", "shortest_distance_across_A": "The shortest distance between an atom of the substrate and one of the film.", "interface_dipole_eV": "How far joining raises the film's levels against the substrate's, from where a common vacuum level puts them."}, "search": ["the learned potential PET-MAD, with D3's dispersion, relaxed 32 placings, and has a work of separation of 1.25 J/m² for this one", "MoSe₂ ends, before relaxing and in one cell of its face, in Se, Mo at 1.7 Å", "PdCu₃ ends, before relaxing and in one cell of its face, in PdCu₃, PdCu₃ at 2.1 Å"], "other_endings": [], "bonding": "shortest distance across 2.51 Å (Cu–Se, the film's atom first); contacts within 1.17 times their covalent radii and 0.7 Å of both atoms' shortest: Cu–Se 9.0 per nm² at 2.51–2.93 Å, Pd–Se 4.5 per nm² at 2.58–2.70 Å", "structure": {"cell_A": [[-1.655, 8.6, 0.0], [-6.62, -5.733, 0.0], [0.0, 0.0, 50.4]], "symbols": "Se Mo Se Se Mo Se Se Mo Se Se Mo Se Se Mo Se Se Mo Se Se Mo Se Se Mo Se Se Mo Se Se Mo Se Se Mo Se Se Mo Se Se Mo Se Se Mo Se Se Mo Se Se Mo Se Se Mo Se Se Mo Se Se Mo Se Se Mo Se Se Mo Se Se Mo Se Se Mo Se Se Mo Se Se Mo Se Se Mo Se Se Mo Se Se Mo Se Pd Cu Cu Cu Pd Cu Cu Cu Pd Cu Cu Cu Pd Cu Cu Cu Pd Cu Cu Cu Pd Cu Cu Cu Pd Cu Cu Cu Pd Cu Cu Cu Pd Cu Cu Cu Pd Cu Cu Cu Pd Cu Cu Cu Pd Cu Cu Cu Pd Cu Cu Cu Pd Cu Cu Cu Pd Cu Cu Cu Pd Cu Cu Cu Pd Cu Cu Cu Pd Cu Cu Cu", "substrate_atoms": 84, "positions_from_the_learned_potential_A": [[-3.31, -1.91, 7.14], [-4.96, -0.96, 8.79], [-3.31, -1.91, 10.44], [-4.96, -0.96, 13.73], [-3.31, -1.91, 15.38], [-4.96, -0.96, 17.04], [-3.31, -1.91, 20.29], [-4.96, -0.96, 21.95], [-3.31, -1.91, 23.61], [-4.94, -0.95, 26.85], [-3.29, -1.9, 28.5], [-4.93, -0.94, 30.15], [-4.96, 0.96, 7.14], [-6.62, 1.91, 8.79], [-4.96, 0.95, 10.44], [-6.62, 1.91, 13.73], [-4.96, 0.96, 15.38], [-6.62, 1.91, 17.04], [-4.96, 0.96, 20.29], [-6.62, 1.91, 21.95], [-4.96, 0.96, 23.61], [-6.6, 1.93, 26.86], [-4.95, 0.96, 28.5], [-6.59, 1.9, 30.18], [-1.65, 0.96, 7.14], [-3.31, 1.91, 8.79], [-1.65, 0.95, 10.44], [-3.31, 1.91, 13.73], [-1.66, 0.96, 15.38], [-3.31, 1.91, 17.04], [-1.66, 0.96, 20.29], [-3.31, 1.91, 21.95], [-1.66, 0.96, 23.61], [-3.29, 1.93, 26.84], [-1.63, 0.97, 28.49], [-3.29, 1.91, 30.13], [-3.31, 3.82, 7.14], [-4.96, 4.78, 8.79], [-3.31, 3.82, 10.44], [-4.96, 4.78, 13.73], [-3.31, 3.82, 15.38], [-4.96, 4.78, 17.04], [-3.31, 3.82, 20.29], [-4.96, 4.78, 21.95], [-3.31, 3.82, 23.61], [-4.95, 4.78, 26.86], [-3.28, 3.84, 28.51], [-4.92, 4.8, 30.18], [-6.62, 3.82, 7.14], [-6.62, -3.82, 8.79], [-6.62, 3.82, 10.44], [-6.62, -3.82, 13.73], [-6.62, 3.82, 15.38], [-6.62, -3.82, 17.04], [-6.62, 3.82, 20.29], [-6.62, -3.82, 21.95], [-6.62, 3.82, 23.61], [-6.58, -3.81, 26.86], [-6.59, 3.83, 28.53], [-6.62, -3.81, 30.16], [-6.62, -1.91, 7.14], [-1.65, 4.78, 8.79], [-6.62, -1.91, 10.44], [-1.66, 4.78, 13.73], [-6.62, -1.91, 15.38], [-1.66, 4.78, 17.04], [-6.62, -1.91, 20.29], [-1.66, 4.78, 21.95], [-6.62, -1.91, 23.61], [-1.63, 4.79, 26.86], [-6.6, -1.9, 28.52], [-1.63, 4.78, 30.16], [-1.65, 6.69, 7.14], [-1.65, -0.96, 8.79], [-1.65, 6.69, 10.44], [-1.66, -0.96, 13.73], [-1.66, 6.69, 15.38], [-1.66, -0.96, 17.04], [-1.66, 6.69, 20.29], [-1.66, -0.96, 21.95], [-1.66, 6.69, 23.61], [-1.62, -0.95, 26.85], [-1.63, 6.69, 28.52], [-1.64, -0.94, 30.14], [-1.99, 7.71, 43.26], [-5.29, 4.86, 43.21], [-6.15, -4.22, 43.21], [-6.12, 2.44, 43.21], [-6.4, 3.89, 41.1], [-3.09, 6.76, 41.11], [-7.24, 1.51, 41.11], [-0.61, 0.54, 41.11], [-0.88, 1.98, 38.99], [-7.51, 2.93, 38.98], [-1.72, -0.41, 38.98], [-5.02, -3.28, 38.98], [-1.99, 7.71, 36.85], [-5.3, 4.85, 36.86], [-6.13, -4.24, 36.87], [-6.12, 2.45, 36.87], [-6.4, 3.88, 34.77], [-3.11, 6.75, 34.71], [-7.22, 1.49, 34.76], [-0.62, 0.54, 34.72], [-0.84, 1.97, 32.56], [-7.52, 2.91, 32.67], [-5.0, 3.41, 32.66], [-5.03, -3.27, 32.68], [-3.64, 2.94, 43.26], [-6.94, 0.08, 43.21], [-2.84, 5.33, 43.21], [-1.16, 3.4, 43.21], [-1.44, 4.85, 41.1], [-4.74, 1.98, 41.11], [-2.27, 2.46, 41.11], [-3.92, 4.36, 41.11], [-4.19, 5.8, 38.99], [-2.54, 3.89, 38.98], [-5.03, 3.41, 38.98], [-1.71, 6.28, 38.98], [-3.64, 2.93, 36.84], [-6.95, 0.07, 36.87], [-2.82, 5.33, 36.87], [-1.17, 3.4, 36.87], [-1.44, 4.84, 34.77], [-4.74, 1.97, 34.72], [-2.26, 2.45, 34.69], [-3.92, 4.37, 34.74], [-4.22, 5.77, 32.56], [-2.53, 3.89, 32.64], [-6.66, -1.37, 32.69], [-1.73, 6.28, 32.68], [-5.3, -1.84, 43.26], [-1.98, 1.04, 43.21], [-4.49, 0.55, 43.21], [-2.81, -1.38, 43.21], [-3.09, 0.07, 41.1], [-6.4, -2.79, 41.11], [-3.93, -2.32, 41.11], [-5.57, -0.42, 41.11], [-5.85, 1.02, 38.99], [-4.2, -0.89, 38.98], [-6.68, -1.36, 38.98], [-3.37, 1.5, 38.98], [-5.3, -1.84, 36.85], [-2.0, 1.02, 36.84], [-4.47, 0.54, 36.84], [-2.82, -1.36, 36.84], [-3.09, 0.07, 34.66], [-6.42, -2.81, 34.76], [-3.92, -2.32, 34.73], [-5.57, -0.4, 34.72], [-5.88, 1.05, 32.57], [-4.24, -0.9, 32.58], [-1.7, -0.43, 32.57], [-3.36, 1.53, 32.56]], "relaxed_positions_A": [[-3.31, -1.91, 7.14], [-4.96, -0.96, 8.79], [-3.31, -1.91, 10.44], [-4.96, -0.96, 13.73], [-3.31, -1.91, 15.38], [-4.96, -0.96, 17.04], [-3.31, -1.91, 20.29], [-4.96, -0.96, 21.95], [-3.31, -1.91, 23.61], [-4.94, -0.96, 26.78], [-3.28, -1.91, 28.43], [-4.92, -0.95, 30.1], [-4.96, 0.96, 7.14], [-6.62, 1.91, 8.79], [-4.96, 0.95, 10.44], [-6.62, 1.91, 13.73], [-4.96, 0.96, 15.38], [-6.62, 1.91, 17.04], [-4.96, 0.96, 20.29], [-6.62, 1.91, 21.95], [-4.96, 0.96, 23.61], [-6.6, 1.93, 26.81], [-4.94, 0.95, 28.43], [-6.58, 1.89, 30.14], [-1.65, 0.96, 7.14], [-3.31, 1.91, 8.79], [-1.65, 0.95, 10.44], [-3.31, 1.91, 13.73], [-1.66, 0.96, 15.38], [-3.31, 1.91, 17.04], [-1.66, 0.96, 20.29], [-3.31, 1.91, 21.95], [-1.66, 0.96, 23.61], [-3.29, 1.92, 26.78], [-1.64, 0.96, 28.43], [-3.29, 1.9, 30.09], [-3.31, 3.82, 7.14], [-4.96, 4.78, 8.79], [-3.31, 3.82, 10.44], [-4.96, 4.78, 13.73], [-3.31, 3.82, 15.38], [-4.96, 4.78, 17.04], [-3.31, 3.82, 20.29], [-4.96, 4.78, 21.95], [-3.31, 3.82, 23.61], [-4.95, 4.77, 26.81], [-3.28, 3.83, 28.46], [-4.92, 4.8, 30.15], [-6.62, 3.82, 7.14], [-6.62, -3.82, 8.79], [-6.62, 3.82, 10.44], [-6.62, -3.82, 13.73], [-6.62, 3.82, 15.38], [-6.62, -3.82, 17.04], [-6.62, 3.82, 20.29], [-6.62, -3.82, 21.95], [-6.62, 3.82, 23.61], [-6.58, -3.81, 26.81], [-6.59, 3.83, 28.49], [-6.63, -3.81, 30.14], [-6.62, -1.91, 7.14], [-1.65, 4.78, 8.79], [-6.62, -1.91, 10.44], [-1.66, 4.78, 13.73], [-6.62, -1.91, 15.38], [-1.66, 4.78, 17.04], [-6.62, -1.91, 20.29], [-1.66, 4.78, 21.95], [-6.62, -1.91, 23.61], [-1.63, 4.78, 26.8], [-6.59, -1.9, 28.46], [-1.63, 4.78, 30.13], [-1.65, 6.69, 7.14], [-1.65, -0.96, 8.79], [-1.65, 6.69, 10.44], [-1.66, -0.96, 13.73], [-1.66, 6.69, 15.38], [-1.66, -0.96, 17.04], [-1.66, 6.69, 20.29], [-1.66, -0.96, 21.95], [-1.66, 6.69, 23.61], [-1.62, -0.96, 26.78], [-1.64, 6.69, 28.46], [-1.64, -0.93, 30.1], [-1.97, 7.7, 43.33], [-5.26, 4.84, 43.29], [-6.12, -4.24, 43.28], [-6.1, 2.43, 43.29], [-6.38, 3.88, 41.17], [-3.07, 6.75, 41.18], [-7.21, 1.49, 41.18], [-0.59, 0.52, 41.18], [-0.86, 1.96, 39.06], [-7.48, 2.92, 39.05], [-1.69, -0.42, 39.05], [-5.0, -3.29, 39.05], [-1.98, 7.7, 36.91], [-5.29, 4.84, 36.92], [-6.12, -4.24, 36.93], [-6.11, 2.44, 36.93], [-6.41, 3.89, 34.82], [-3.11, 6.75, 34.75], [-7.23, 1.49, 34.8], [-0.63, 0.54, 34.76], [-0.86, 1.98, 32.57], [-7.54, 2.92, 32.71], [-5.02, 3.42, 32.7], [-5.04, -3.26, 32.72], [-3.62, 2.92, 43.33], [-6.92, 0.07, 43.29], [-2.81, 5.32, 43.28], [-1.13, 3.38, 43.29], [-1.41, 4.83, 41.17], [-4.72, 1.97, 41.18], [-2.25, 2.45, 41.18], [-3.9, 4.35, 41.18], [-4.17, 5.79, 39.06], [-2.52, 3.88, 39.05], [-5.0, 3.4, 39.05], [-1.69, 6.26, 39.05], [-3.63, 2.93, 36.9], [-6.94, 0.06, 36.93], [-2.81, 5.32, 36.93], [-1.15, 3.4, 36.93], [-1.45, 4.84, 34.82], [-4.75, 1.97, 34.75], [-2.27, 2.45, 34.73], [-3.93, 4.38, 34.78], [-4.23, 5.78, 32.57], [-2.54, 3.89, 32.68], [-6.68, -1.36, 32.72], [-1.75, 6.28, 32.72], [-5.28, -1.86, 43.33], [-1.95, 1.02, 43.29], [-4.47, 0.54, 43.28], [-2.79, -1.4, 43.29], [-3.07, 0.06, 41.17], [-6.38, -2.81, 41.18], [-3.9, -2.33, 41.18], [-5.55, -0.43, 41.18], [-5.83, 1.01, 39.06], [-4.17, -0.9, 39.05], [-6.66, -1.38, 39.05], [-3.34, 1.49, 39.05], [-5.29, -1.85, 36.91], [-1.99, 1.01, 36.89], [-4.45, 0.54, 36.89], [-2.81, -1.36, 36.89], [-3.1, 0.07, 34.69], [-6.43, -2.81, 34.8], [-3.93, -2.31, 34.76], [-5.58, -0.4, 34.76], [-5.9, 1.06, 32.58], [-4.26, -0.89, 32.59], [-1.72, -0.43, 32.58], [-3.38, 1.54, 32.57]], "largest_force_eV_per_A": 0.012}, "run_times": ["structure search with the learned potential PET-MAD and D3 (156 atoms): 263 s on 16 vCPUs (AMD EPYC).", "r²SCAN+rVV10 potentials and edges of a bulk crystal in our DFT code (6 atoms): 5 s on 16 vCPUs (AMD EPYC).", "HSE06 band edges of a bulk crystal in our DFT code (6 atoms): 9 s on 16 vCPUs (AMD EPYC).", "r²SCAN+rVV10 relaxation of a slab in our DFT code, 3 runs (72 to 156 atoms): 63 to 784 s each on 16 vCPUs (AMD EPYC, Intel Xeon).", "r²SCAN+rVV10 single point of a slab in our DFT code, 3 runs (72 to 156 atoms): 112 to 779 s each on 16 vCPUs (AMD EPYC, Intel Xeon)."]}